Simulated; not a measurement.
{"material": "I-42d AgGaTe₂(101) on P-4m2 AlGaAs₂(100) [zincblende (110)]", "family": "junctions of semiconductors and insulators", "design": {"substrate": "AlGaAs2", "film": "AgGaTe2", "fit": 1}, "method": "One abrupt interface between two stoichiometric slabs in vacuum, at 0 K, with the film strained to the substrate. Indices are on the axes of each space group's standard setting. Each crystal was relaxed beforehand in r²SCAN+rVV10 in VASP. The learned potential PET-MAD ranked its faces and endings, and with D3 chose the arrangement, and but for magnetic metals and some other magnets set the film's thinning and inner displacements and each slab's far face, which DFT holds as they are. r²SCAN+rVV10 in our DFT code (PAW, 480 eV, dipole correction) relaxed up to 6 Å on each side of the interface, and the same atoms of each slab alone, for up to three pairs of endings. The values are those of the pair with the highest work of separation less the cost of its two cuts, which is the potential's less what the bare slabs gain in DFT. Band edges are those of the unstrained bulk crystals in HSE06, plus any spin–orbit shift from r²SCAN in VASP, lined up by the atoms' potentials in each slab's middle, and followed to the interface along any field there.", "check_against_measurements": {"summary": "The valence offsets were compared with published measurements on 103 pairs, whatever face was measured, and the conduction offsets on 40, many of them derived from measured gaps. They were 0.91 and 0.93 eV off (root mean square). Half of the valence offsets were within 0.38 eV, but 19 missed by over 1 eV, and the worst by 3.9 eV. Sorted afterwards, those with a face that is said to be made neutral by a partly filled plane, or with a warning of a field, did no better than predicting no change, and those with a gap of over 6 eV were about 1.2 eV off. The work and the dipole are unchecked. About a fifth of the library was added after this comparison: most of its magnets, ordered alloys and semimetals, every crystal of over 24 atoms, and those with Pr, Nd or a noble gas.", "properties": {"valence offset": {"bar": "missed, with a mean error in a change of 0.92 eV, against a bar of 0.35 and 1.76 for predicting no change", "least_change_taken_as_resolved": "0.95 eV"}, "conduction offset": {"bar": "missed, with a mean error in a change of 0.70 eV, against a bar of 0.35 and 1.42 for predicting no change", "least_change_taken_as_resolved": "0.95 eV"}}}, "known_limit": "Our DFT code often warns that a k-mesh, which is shifted off Γ, lacks the crystal's symmetry. For 107 bulk crystals with that warning, the HSE06 gaps were within 0.1 eV of VASP's. Its effect on the slabs is untested.", "warnings": ["Under this face, AlGaAs₂'s ordered cell has planes with unlike shares of Ga and Al, where a random alloy's are alike. So its bare levels and the values belong to this ordering and ending, and needn't be the alloy's.", "AlGaAs₂ is a small ordered cell, which stands for a crystal whose mixed atoms are usually disordered. Its gap and band edges may differ from a random one's by a few tenths of an eV.", "Nothing tests how far the two crystals would react in time, or whether this interface could be grown. Other faces, endings or oxygen contents can give very different values."], "caution": "Some of these results are doubtful; see the notes after them.", "substrate": {"formula": "AlGaAs2", "space_group": "P-4m2", "lattice_lengths_A": [3.996, 3.996, 5.672], "face": "(100)", "cells_in_the_ending": 1, "outer_planes_before_relaxing": "AlAs, GaAs at 2.0 Å", "on_the_relaxed_bare_face": "each element's outermost atom lies at a depth of 0.0 Å for As, 0.7 Å for Al and 2.2 Å for Ga", "hse06_gap_eV": 1.75, "r2scan_rvv10_gap_without_spin_orbit_coupling_eV": 1.46, "spin_orbit_coupling_included": true, "bare_ionisation_energy_eV": 5.41, "bare_electron_affinity_eV": 3.66}, "film": {"formula": "AgGaTe2", "space_group": "I-42d", "lattice_lengths_A": [6.32, 6.32, 12.068], "face": "(101)", "cells_in_the_ending": 1, "outer_planes_before_relaxing": "Te, Ga at 0.6 Å, Te at 1.3 Å, Ga at 2.0 Å", "on_the_relaxed_bare_face": "each element's outermost atom lies at a depth of 0.0 Å for Te, 1.2 Å for Ga and 3.1 Å for Ag", "note": "The lattice lengths are the unstrained crystal's, and the bare levels the strained film's.", "hse06_gap_eV": 1.06, "r2scan_rvv10_gap_without_spin_orbit_coupling_eV": 0.77, "spin_orbit_coupling_included": true, "bare_ionisation_energy_eV": 5.26, "bare_electron_affinity_eV": 4.21}, "fit": "3 cells of AgGaTe₂(101) on 6 of AlGaAs₂(100), with [13-1] along [010], in 136.0 Å² and 240 atoms; the film is strained by +3.4% and +1.8% in the plane and −2.8% along its normal", "values": {"valence_offset_eV": 0.2, "conduction_offset_eV": -0.49, "work_of_separation_J_per_m2": 0.67, "shortest_distance_across_A": 2.46, "interface_dipole_eV": 0.05, "alignment": "straddling (type I), with the lower conduction edge in AgGaTe₂ and the higher valence edge in AgGaTe₂"}, "standard_errors": {}, "definitions": {"valence_offset_eV": "The film's valence edge less the substrate's.", "conduction_offset_eV": "The film's conduction edge less the substrate's.", "work_of_separation_J_per_m2": "The energy to part the interface into two relaxed slabs, with the film still strained.", "shortest_distance_across_A": "The shortest distance between an atom of the substrate and one of the film.", "interface_dipole_eV": "How far joining raises the film's levels against the substrate's, from where a common vacuum level puts them."}, "search": ["the learned potential PET-MAD, with D3's dispersion, relaxed 64 placings of 4 pairs of endings, and has a work of separation of 0.65 J/m² for this one", "AlGaAs₂ ends, before relaxing and in one cell of its face, in AlAs, GaAs at 2.0 Å", "AgGaTe₂ ends, before relaxing and in one cell of its face, in Te, Ga at 0.6 Å, Te at 1.3 Å, Ga at 2.0 Å", "AlGaAs₂'s indices are on its ordered cell's axes, and its (100) is the (110) face of its parent zincblende"], "other_endings": ["in the same DFT with AlGaAs₂ ending in GaAs, AlAs at 2.0 Å, which ranks 0.14 J/m² behind: valence offset +0.16 eV, conduction offset −0.53 eV, dipole −0.09 eV and work of separation 0.53 J/m², with a bare ionisation energy of 5.51 eV for AlGaAs₂ and Ga–Ga nearest across (its joined cell's furthest atom, of Ga, moved 1.72 Å; less sure, for a rearranged joined cell)", "in the same DFT with AgGaTe₂ ending in Ag, Te at 0.7 Å, Ag at 1.4 Å, Te at 2.2 Å, which ranks 0.14 J/m² behind: valence offset +0.26 eV, conduction offset −0.43 eV, dipole +0.03 eV and work of separation 0.52 J/m², with a bare ionisation energy of 5.18 eV for AgGaTe₂ and Ag–As nearest across (its joined cell's furthest atom, of Ag, moved 1.35 Å; less sure, for a rearranged joined cell, a rearranged bare slab and the start of a reaction or of mixing)"], "bonding": "shortest distance across 2.46 Å (Ga–As, the film's atom first); contacts within 1.17 times their covalent radii and 0.7 Å of both atoms' shortest: Ga–As 2.2 per nm² at 2.46–2.55 Å, Ga–Al 0.7 per nm² at 2.52 Å, Te–As 0.7 per nm² at 2.61 Å, Te–Al 3.7 per nm² at 2.62–2.95 Å", "structure": {"cell_A": [[-11.988, 0.0, 0.0], [-3.996, -11.344, 0.0], [0.0, 0.0, 57.6]], "symbols": "Ga As Al As Ga As Al As Ga As Al As Ga As Al As Ga As Al As Ga As Al As Ga As Al As Ga As Al As Ga As Al As Ga As Al As Ga As Al As Ga As Al As Ga As Al As Ga As Al As Ga As Al As Ga As Al As Ga As Al As Ga As Al As Ga As Al As Ga As Al As Ga As Al As Ga As Al As Ga As Al As Ga As Al As Ga As Al As Ga As Al As Ga As Al As Ga As Al As Ga As Al As Ga As Al As Ga As Al As Ga As Al As Ga As Al As Ga As Al As Ga As Al As Ga As Al As Ag Te Ag Te Ga Te Ga Te Ag Te Ag Te Ga Te Ga Te Ag Te Ag Te Ga Te Ga Te Ag Te Ag Te Ga Te Ga Te Ag Te Ag Te Ga Te Ga Te Ag Te Ag Te Ga Te Ga Te Ag Te Ag Te Ga Te Ga Te Ag Te Ag Te Ga Te Ga Te Ag Te Ag Te Ga Te Ga Te Ag Te Ag Te Ga Te Ga Te Ag Te Ag Te Ga Te Ga Te Ag Te Ag Te Ga Te Ga Te", "substrate_atoms": 144, "positions_from_the_learned_potential_A": [[-11.99, -6.09, 7.28], [-9.99, -1.59, 6.59], [-9.99, -2.83, 8.72], [-11.99, -4.24, 8.83], [-11.98, -5.69, 10.83], [-9.99, -1.46, 10.79], [-9.99, -2.84, 12.81], [-11.99, -4.25, 12.81], [-11.99, -5.67, 14.81], [-9.99, -1.42, 14.81], [-9.99, -2.84, 16.81], [-11.99, -4.25, 16.81], [-11.99, -5.67, 18.8], [-9.99, -1.42, 18.8], [-9.99, -2.84, 20.8], [-11.99, -4.25, 20.8], [-11.99, -5.67, 22.8], [-9.99, -1.42, 22.8], [-10.02, -2.82, 24.79], [-11.99, -4.28, 24.84], [-12.03, -5.76, 26.82], [-10.0, -1.45, 26.8], [-10.0, -3.0, 28.71], [-12.09, -4.38, 28.89], [-7.99, -6.09, 7.28], [-6.0, -1.59, 6.59], [-5.99, -2.83, 8.72], [-7.99, -4.24, 8.83], [-7.99, -5.69, 10.83], [-5.99, -1.46, 10.79], [-5.99, -2.84, 12.81], [-7.99, -4.25, 12.81], [-7.99, -5.67, 14.81], [-5.99, -1.42, 14.81], [-5.99, -2.84, 16.81], [-7.99, -4.25, 16.81], [-7.99, -5.67, 18.8], [-5.99, -1.42, 18.8], [-5.99, -2.84, 20.8], [-7.99, -4.25, 20.8], [-7.99, -5.67, 22.8], [-5.99, -1.42, 22.8], [-5.97, -2.8, 24.82], [-8.0, -4.17, 24.72], [-8.09, -5.59, 26.68], [-5.94, -1.39, 26.83], [-6.38, -2.84, 28.75], [-8.12, -4.51, 28.81], [-7.99, -0.42, 7.28], [-9.99, -7.26, 6.59], [-9.99, -8.5, 8.72], [-11.99, -9.91, 8.83], [-7.99, -0.02, 10.83], [-9.99, -7.13, 10.79], [-9.99, -8.51, 12.81], [-11.99, -9.92, 12.81], [-7.99, 0.0, 14.81], [-9.99, -7.09, 14.81], [-9.99, -8.51, 16.81], [-11.99, -9.92, 16.81], [-7.99, 0.0, 18.8], [-9.99, -7.09, 18.8], [-9.99, -8.51, 20.8], [-11.99, -9.92, 20.8], [-7.99, 0.0, 22.8], [-9.99, -7.09, 22.8], [-10.01, -8.55, 24.76], [-12.03, -9.93, 24.79], [-11.97, -11.34, 26.79], [-10.0, -7.14, 26.73], [-9.97, -8.66, 28.65], [-11.84, -10.2, 28.9], [-4.0, -6.09, 7.28], [-2.0, -1.59, 6.59], [-2.0, -2.83, 8.72], [-4.0, -4.24, 8.83], [-3.99, -5.69, 10.83], [-2.0, -1.46, 10.79], [-2.0, -2.84, 12.81], [-4.0, -4.25, 12.81], [-4.0, -5.67, 14.81], [-2.0, -1.42, 14.81], [-2.0, -2.84, 16.81], [-4.0, -4.25, 16.81], [-4.0, -5.67, 18.8], [-2.0, -1.42, 18.8], [-2.0, -2.84, 20.8], [-4.0, -4.25, 20.8], [-4.0, -5.67, 22.8], [-2.0, -1.42, 22.8], [-1.95, -2.81, 24.82], [-3.94, -4.18, 24.74], [-3.95, -5.6, 26.69], [-1.98, -1.49, 26.93], [-2.08, -2.91, 28.97], [-4.23, -4.14, 28.7], [-4.0, -0.42, 7.28], [-6.0, -7.26, 6.59], [-5.99, -8.5, 8.72], [-7.99, -9.91, 8.83], [-3.99, -0.02, 10.83], [-5.99, -7.13, 10.79], [-5.99, -8.51, 12.81], [-7.99, -9.92, 12.81], [-4.0, 0.0, 14.81], [-5.99, -7.09, 14.81], [-5.99, -8.51, 16.81], [-7.99, -9.92, 16.81], [-4.0, 0.0, 18.8], [-5.99, -7.09, 18.8], [-5.99, -8.51, 20.8], [-7.99, -9.92, 20.8], [-4.0, 0.0, 22.8], [-5.99, -7.09, 22.8], [-5.99, -8.54, 24.75], [-7.99, -9.95, 24.83], [-7.89, -11.31, 26.9], [-6.0, -6.88, 26.52], [-5.77, -8.17, 28.46], [-7.71, -9.71, 28.82], [-11.99, -0.42, 7.28], [-13.99, -7.26, 6.59], [-13.99, -8.5, 8.72], [-4.0, -9.91, 8.83], [-11.98, -0.02, 10.83], [-13.98, -7.13, 10.79], [-13.99, -8.51, 12.81], [-4.0, -9.92, 12.81], [0.0, 0.0, 14.81], [-13.99, -7.09, 14.81], [-13.99, -8.51, 16.81], [-4.0, -9.92, 16.81], [0.0, 0.0, 18.8], [-13.99, -7.09, 18.8], [-13.99, -8.51, 20.8], [-4.0, -9.92, 20.8], [0.0, 0.0, 22.8], [-13.99, -7.09, 22.8], [-14.01, -8.5, 24.85], [-4.01, -9.95, 24.85], [-11.99, -0.02, 26.9], [-14.03, -7.17, 26.97], [-13.8, -8.79, 28.96], [-4.07, -9.87, 28.9], [-5.28, -0.26, 50.29], [-7.8, -0.3, 51.01], [-11.12, -9.44, 49.55], [-8.2, -4.1, 49.21], [-8.19, -1.45, 48.72], [-9.29, -8.18, 47.96], [-4.02, -1.8, 47.32], [-6.5, -1.11, 46.69], [-10.45, -9.77, 45.97], [-7.72, -5.26, 45.26], [-7.55, -2.57, 44.55], [-8.76, -9.25, 43.82], [-13.95, -10.44, 43.2], [-5.71, -1.99, 42.54], [-9.72, -10.76, 41.87], [-12.21, -10.03, 41.25], [-6.85, -3.55, 40.53], [-9.44, -2.82, 39.82], [-9.27, -0.13, 39.11], [-5.15, -3.03, 38.38], [-5.01, -0.43, 37.76], [-11.42, -10.89, 37.1], [-11.44, -8.31, 36.43], [-8.6, -3.8, 35.81], [-8.47, -1.08, 34.97], [-9.88, -8.0, 34.43], [-4.19, -1.54, 33.59], [-6.64, -0.25, 32.91], [-10.98, -9.04, 32.22], [-7.87, -4.22, 32.14], [-7.23, -1.84, 30.91], [-9.58, -7.24, 30.81], [-3.94, -7.82, 50.29], [-6.46, -7.87, 51.01], [-5.79, -5.66, 49.55], [-2.87, -0.32, 49.21], [-6.86, -9.01, 48.72], [-3.97, -4.4, 47.96], [-14.68, -9.36, 47.32], [-5.17, -8.67, 46.69], [-5.13, -5.99, 45.97], [-2.39, -1.48, 45.26], [-6.22, -10.13, 44.55], [-3.43, -5.47, 43.82], [-8.62, -6.65, 43.2], [-4.38, -9.55, 42.54], [-4.4, -6.97, 41.87], [-6.88, -6.25, 41.25], [-5.51, -11.11, 40.53], [-8.11, -10.39, 39.82], [-7.94, -7.69, 39.11], [-3.82, -10.59, 38.38], [-3.68, -7.99, 37.76], [-6.1, -7.11, 37.1], [-6.12, -4.53, 36.43], [-3.28, -0.02, 35.81], [-7.25, -8.68, 35.11], [-4.54, -4.28, 34.27], [-3.21, -8.93, 33.68], [-5.79, -8.51, 32.71], [-5.85, -5.76, 32.4], [-2.23, -1.47, 31.34], [-5.97, -10.27, 30.55], [-4.45, -6.26, 30.21], [-10.6, -4.04, 50.29], [-13.12, -4.09, 51.01], [-12.45, -1.88, 49.55], [-13.53, -7.88, 49.21], [-13.52, -5.23, 48.72], [-10.63, -0.62, 47.96], [-9.35, -5.58, 47.32], [-11.83, -4.89, 46.69], [-11.79, -2.21, 45.97], [-13.05, -9.05, 45.26], [-12.88, -6.35, 44.55], [-10.09, -1.69, 43.82], [-3.29, -2.87, 43.2], [-11.04, -5.77, 42.54], [-11.06, -3.19, 41.87], [-1.56, -2.46, 41.25], [-12.17, -7.33, 40.53], [-2.78, -6.6, 39.82], [-2.61, -3.91, 39.11], [-10.48, -6.81, 38.38], [-10.34, -4.21, 37.76], [-12.76, -3.33, 37.1], [-0.79, -0.75, 36.43], [-13.93, -7.59, 35.81], [-2.02, -4.89, 35.19], [-11.14, -0.34, 34.36], [-9.74, -5.36, 33.9], [-12.19, -4.43, 33.06], [-11.74, -1.96, 32.37], [-13.41, -7.99, 31.55], [-11.86, -5.83, 30.87], [-9.92, -1.2, 30.65]], "relaxed_positions_A": [[-11.99, -6.09, 7.28], [-9.99, -1.59, 6.59], [-9.99, -2.83, 8.72], [-11.99, -4.24, 8.83], [-11.98, -5.69, 10.83], [-9.99, -1.46, 10.79], [-9.99, -2.84, 12.81], [-11.99, -4.25, 12.81], [-11.99, -5.67, 14.81], [-9.99, -1.42, 14.81], [-9.99, -2.84, 16.81], [-11.99, -4.25, 16.81], [-11.99, -5.67, 18.8], [-9.99, -1.42, 18.8], [-9.99, -2.84, 20.8], [-11.99, -4.25, 20.8], [-11.99, -5.67, 22.8], [-9.99, -1.42, 22.8], [-10.02, -2.81, 24.8], [-11.98, -4.29, 24.84], [-12.03, -5.77, 26.82], [-9.99, -1.45, 26.83], [-9.97, -3.03, 28.73], [-12.07, -4.37, 28.89], [-7.99, -6.09, 7.28], [-6.0, -1.59, 6.59], [-5.99, -2.83, 8.72], [-7.99, -4.24, 8.83], [-7.99, -5.69, 10.83], [-5.99, -1.46, 10.79], [-5.99, -2.84, 12.81], [-7.99, -4.25, 12.81], [-7.99, -5.67, 14.81], [-5.99, -1.42, 14.81], [-5.99, -2.84, 16.81], [-7.99, -4.25, 16.81], [-7.99, -5.67, 18.8], [-5.99, -1.42, 18.8], [-5.99, -2.84, 20.8], [-7.99, -4.25, 20.8], [-7.99, -5.67, 22.8], [-5.99, -1.42, 22.8], [-5.97, -2.8, 24.82], [-8.0, -4.17, 24.72], [-8.1, -5.56, 26.69], [-5.95, -1.39, 26.83], [-6.4, -2.87, 28.75], [-8.12, -4.58, 28.85], [-7.99, -0.42, 7.28], [-9.99, -7.26, 6.59], [-9.99, -8.5, 8.72], [-11.99, -9.91, 8.83], [-7.99, -0.02, 10.83], [-9.99, -7.13, 10.79], [-9.99, -8.51, 12.81], [-11.99, -9.92, 12.81], [-7.99, 0.0, 14.81], [-9.99, -7.09, 14.81], [-9.99, -8.51, 16.81], [-11.99, -9.92, 16.81], [-7.99, 0.0, 18.8], [-9.99, -7.09, 18.8], [-9.99, -8.51, 20.8], [-11.99, -9.92, 20.8], [-7.99, 0.0, 22.8], [-9.99, -7.09, 22.8], [-10.02, -8.55, 24.77], [-12.02, -9.94, 24.8], [-11.97, -11.34, 26.81], [-9.98, -7.13, 26.74], [-9.97, -8.64, 28.66], [-11.82, -10.2, 28.93], [-4.0, -6.09, 7.28], [-2.0, -1.59, 6.59], [-2.0, -2.83, 8.72], [-4.0, -4.24, 8.83], [-3.99, -5.69, 10.83], [-2.0, -1.46, 10.79], [-2.0, -2.84, 12.81], [-4.0, -4.25, 12.81], [-4.0, -5.67, 14.81], [-2.0, -1.42, 14.81], [-2.0, -2.84, 16.81], [-4.0, -4.25, 16.81], [-4.0, -5.67, 18.8], [-2.0, -1.42, 18.8], [-2.0, -2.84, 20.8], [-4.0, -4.25, 20.8], [-4.0, -5.67, 22.8], [-2.0, -1.42, 22.8], [-1.94, -2.81, 24.82], [-3.94, -4.18, 24.73], [-3.94, -5.59, 26.69], [-1.97, -1.49, 26.94], [-2.06, -2.9, 28.98], [-4.21, -4.12, 28.7], [-4.0, -0.42, 7.28], [-6.0, -7.26, 6.59], [-5.99, -8.5, 8.72], [-7.99, -9.91, 8.83], [-3.99, -0.02, 10.83], [-5.99, -7.13, 10.79], [-5.99, -8.51, 12.81], [-7.99, -9.92, 12.81], [-4.0, 0.0, 14.81], [-5.99, -7.09, 14.81], [-5.99, -8.51, 16.81], [-7.99, -9.92, 16.81], [-4.0, 0.0, 18.8], [-5.99, -7.09, 18.8], [-5.99, -8.51, 20.8], [-7.99, -9.92, 20.8], [-4.0, 0.0, 22.8], [-5.99, -7.09, 22.8], [-5.99, -8.54, 24.76], [-7.99, -9.95, 24.84], [-7.89, -11.32, 26.9], [-6.01, -6.85, 26.52], [-5.78, -8.16, 28.45], [-7.71, -9.7, 28.82], [-11.99, -0.42, 7.28], [-13.99, -7.26, 6.59], [-13.99, -8.5, 8.72], [-4.0, -9.91, 8.83], [-11.98, -0.02, 10.83], [-13.98, -7.13, 10.79], [-13.99, -8.51, 12.81], [-4.0, -9.92, 12.81], [0.0, 0.0, 14.81], [-13.99, -7.09, 14.81], [-13.99, -8.51, 16.81], [-4.0, -9.92, 16.81], [0.0, 0.0, 18.8], [-13.99, -7.09, 18.8], [-13.99, -8.51, 20.8], [-4.0, -9.92, 20.8], [0.0, 0.0, 22.8], [-13.99, -7.09, 22.8], [-14.01, -8.5, 24.86], [-4.0, -9.96, 24.85], [-11.99, -0.02, 26.91], [-14.03, -7.18, 26.98], [-13.79, -8.78, 28.98], [-4.07, -9.84, 28.9], [-5.28, -0.31, 50.33], [-7.8, -0.35, 51.05], [-11.12, -9.49, 49.58], [-8.2, -4.15, 49.24], [-8.19, -1.5, 48.75], [-9.3, -8.23, 47.99], [-4.02, -1.85, 47.35], [-6.5, -1.15, 46.73], [-10.46, -9.82, 46.0], [-7.72, -5.31, 45.29], [-7.55, -2.62, 44.59], [-8.76, -9.3, 43.85], [-13.95, -10.49, 43.24], [-5.71, -2.04, 42.57], [-9.73, -10.8, 41.91], [-12.21, -10.08, 41.28], [-6.85, -3.6, 40.56], [-9.44, -2.87, 39.85], [-9.27, -0.18, 39.14], [-5.15, -3.08, 38.41], [-5.01, -0.48, 37.79], [-11.43, -10.94, 37.13], [-11.45, -8.36, 36.46], [-8.6, -3.85, 35.84], [-8.45, -1.12, 34.97], [-9.89, -8.03, 34.45], [-4.24, -1.61, 33.67], [-6.62, -0.26, 32.91], [-10.96, -9.06, 32.21], [-7.85, -4.14, 32.29], [-7.22, -1.85, 30.91], [-9.56, -7.23, 30.82], [-3.94, -7.87, 50.33], [-6.47, -7.92, 51.05], [-5.79, -5.71, 49.58], [-2.88, -0.37, 49.24], [-6.86, -9.06, 48.75], [-3.97, -4.45, 47.99], [-14.68, -9.41, 47.35], [-5.17, -8.72, 46.73], [-5.13, -6.04, 46.0], [-2.4, -1.53, 45.29], [-6.22, -10.18, 44.59], [-3.43, -5.52, 43.85], [-8.62, -6.7, 43.24], [-4.38, -9.6, 42.57], [-4.4, -7.02, 41.91], [-6.88, -6.3, 41.28], [-5.52, -11.16, 40.56], [-8.11, -10.44, 39.85], [-7.94, -7.74, 39.14], [-3.82, -10.64, 38.41], [-3.68, -8.04, 37.79], [-6.1, -7.16, 37.13], [-6.12, -4.58, 36.46], [-3.28, -0.07, 35.84], [-7.26, -8.72, 35.13], [-4.52, -4.35, 34.32], [-3.26, -8.96, 33.71], [-5.82, -8.51, 32.71], [-5.86, -5.74, 32.38], [-2.19, -1.45, 31.36], [-5.97, -10.27, 30.54], [-4.43, -6.23, 30.22], [-10.6, -4.09, 50.33], [-13.13, -4.14, 51.05], [-12.45, -1.93, 49.58], [-13.53, -7.93, 49.24], [-13.52, -5.28, 48.75], [-10.63, -0.67, 47.99], [-9.35, -5.63, 47.35], [-11.83, -4.94, 46.73], [-11.79, -2.26, 46.0], [-13.05, -9.1, 45.29], [-12.88, -6.4, 44.59], [-10.09, -1.74, 43.85], [-3.29, -2.92, 43.24], [-11.04, -5.82, 42.57], [-11.06, -3.24, 41.91], [-1.56, -2.51, 41.28], [-12.18, -7.38, 40.56], [-2.78, -6.65, 39.85], [-2.61, -3.96, 39.14], [-10.48, -6.86, 38.41], [-10.34, -4.26, 37.79], [-12.76, -3.38, 37.13], [-0.79, -0.8, 36.46], [-13.93, -7.64, 35.84], [-2.02, -4.95, 35.25], [-11.14, -0.38, 34.4], [-9.83, -5.38, 33.95], [-12.23, -4.44, 33.06], [-11.7, -1.98, 32.4], [-13.38, -7.98, 31.58], [-11.83, -5.82, 30.87], [-9.93, -1.19, 30.66]], "largest_force_eV_per_A": 0.028}, "notes_on_the_results": {"warnings": ["The joined cell has rearranged, moving an atom of Te in AgGaTe₂ by 1.9 Å, and another search could end elsewhere.", "The crystals have begun to react or mix, and the values include that. These atoms have lost at least half of their shortest bonds to their own crystal, and are bonded to the other: 1 Te of AgGaTe₂ (from Ga to As)."]}, "run_times": ["structure search with the learned potential PET-MAD and D3 (240 atoms): 988 s on 16 vCPUs (AMD EPYC).", "r²SCAN+rVV10 potentials and edges of a bulk crystal in our DFT code, 2 runs (4 to 8 atoms): 7 to 8 s each on 16 vCPUs (AMD EPYC, Intel Xeon).", "HSE06 band edges of a bulk crystal in our DFT code, 2 runs (4 to 8 atoms): 9 to 13 s each on 16 vCPUs (AMD EPYC).", "r²SCAN+rVV10 relaxation of a slab in our DFT code, 7 runs (96 to 240 atoms): 176 to 1,646 s each on 16 vCPUs (Intel Xeon).", "r²SCAN+rVV10 single point of a slab in our DFT code, 7 runs (96 to 240 atoms): 91 to 831 s each on 16 vCPUs (AMD EPYC, Intel Xeon)."]}